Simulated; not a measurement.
{"reaction": "Ir(acac)(CO)2 + HBr → IrH(acac)Br(CO)2", "what": "Oxidative addition in the gas: the metal inserts into the Br–H bond of HBr.", "abbreviations": {"acac": "acetylacetonate, C5H7O2"}, "about": "One reaction of two uncharged molecules in the gas. The first is a precursor for atomic layer or chemical vapour deposition, a fragment of one or the product of its earlier exchanges, and the other a co-reactant, etchant, by-product or radical that it may meet. Such reactions run where doses overlap, and are only analogues of those on a surface. The reaction was listed by rule, so the same pair may react faster in another way, and its molecules may never have been made. Each is taken as a monomer, though some, such as BH3 and many of Al's, dimerise. Formulas show which atoms are joined, and no multiple bonds.", "method": {"program": "PySCF 2.15.1, in Gaussian basis sets with density fitting. Elements beyond Kr have scalar-relativistic core potentials, and lighter ones no relativity.", "search": "The learned potential OrbMol-v2 searched each molecule's shapes, conformers and spins. It sought the path from random guesses with the bonds half made, and by drawing the free molecules together, and followed each saddle down on both sides. Isomers of one complex are taken to interconvert freely.", "structures": "The lowest few forms of each molecule and the lowest path's saddles were relaxed in ωB97X-D3(BJ), in def2-TZVP with def2-SVP on C and H. So were that path's intermediates, and the reactants' complex and the deepest one where the potential binds them by over 34 kJ/mol, in one whole spin. That functional also gave the harmonic vibrations (by finite differences), the dipoles, the Mayer bond orders and the Hirshfeld charges, whose free atoms are spherical, spin-restricted Hartree–Fock ones.", "energies": "Single points on those structures in def2-TZVPD, with no counterpoise correction. ωB97M-V is the main method, and each molecule has the spin that is lowest in it. Open shells are unrestricted, and so is a singlet saddle, pair's complex or molecule with a partly filled d shell, where ωB97X-D3(BJ) finds that lower. Those states were tested for stability only in that functional, from which the others start. The d⁰ molecules of Cr, Ru and Os were tested too, unless a doubt says otherwise, but are taken as open shells only where all four functionals prefer that by 8 kJ/mol or more, since exact exchange favours it. Other singlet molecules are restricted and untested. r²SCAN has no exact exchange, and usually puts barriers too low. Spin–orbit coupling is left out, but for the levels of free O, OH and halogen atoms, which are from separate first-order PBE0 runs in our DFT code.", "thermal_terms": "Ideal gases at 1 bar, of rigid rotors with unscaled harmonic vibrations, each in one conformer. The entropy of modes under about 100 cm⁻¹ is damped by Grimme's formula. All the methods share these terms.", "rates": "Transition-state theory from the free reactants over each saddle, with Eckart's tunnelling. That is in series with their meeting, as hard spheres 5 Å across, and with the products' parting, by detailed balance with such a meeting (or for a single product, with its falling apart at kT/h). They're forward rates, in the limit of high pressure, with any complex in a steady state. An error of 10 kJ/mol changes one eightfold at 300 °C. The shared entropies' error can be tenfold too, and isn't in the spread."}, "known_errors": ["Against measurements on small molecules, ωB97M-V missed three of our five marks. Its reaction enthalpies are off by 7 kJ/mol on average (8%) in 27 cases with no transition metal, which passed, and by 20 (24%) in 14 with one, which missed. Its 16 rates of abstraction are off threefold on average, which passed. Its 12 other rates are off twentyfold, and their changes between like cases by 106%, which missed. The worst are its only two of transition metals: Ti(NMe2)4 with NH3 is ten million times too slow, for no known reason, and Fe(CO)4 with H2, which changes spin, 20,000 times too fast. Its 20 activation energies are off by 7 kJ/mol (42%), which missed. In that order CCSD(T), which lacks that Ti case, is off by 6%, 16%, elevenfold, eightfold and 21%. Four more cases have no calculated rate. Nearly all the rates are of silanes and germanes, and none is of Mo, W, Ru, Rh or Ir, nor of an exchange between centres, a silylation, an addition to an oxo or a transfer of O.", "In 47 random cases with a rate, most of them small, a separate search from other random starts gave one over ten times higher in 1 (2%), by 300,000 times, and over ten times lower in 2.", "DFT refines only the potential's lowest saddle for a stage, unless that fails. "], "molecules": {"Ir(acac)(CO)2": {"spin": "singlet", "charges_e": ["Ir +0.09"], "dipole_D": 4.24, "symmetry_number": 2}, "HBr": {"spin": "singlet", "reacting_bonds": ["Br–H 1.42 Å, order 0.99"], "charges_e": ["Br -0.10"], "dipole_D": 0.95, "symmetry_number": 1}, "IrH(acac)Br(CO)2": {"spin": "singlet", "reacting_bonds": ["Ir–Br 2.56 Å, order 0.59", "Ir–H 1.59 Å, order 0.81"], "charges_e": ["Ir +0.23"], "dipole_D": 4.32, "symmetry_number": 1}}, "the_parted_bond_in_the_product": "Br–H 4.14 Å, order 0.12", "reaction_enthalpy_at_298_K_kJ_mol": {"ωB97M-V": -66.9, "PW6B95-D3(BJ)": -52.1, "PBE0-D3(BJ)": -60.5, "r²SCAN-D4": -66.5, "range": "14.8 kJ/mol, 24% of their mean size", "signs": "agree"}, "of_which_zero_point_kJ_mol": 10.8, "reaction_entropy_at_298_K_J_mol_K": -150.6, "ωB97M-V_reaction_free_energy_at_1_bar_kJ_mol": {"100 °C": -10.1, "200 °C": 5.7, "300 °C": 21.6, "400 °C": 37.5}, "paths": [{"whole_spin": "singlet", "tries": 176, "path": "The lowest found. A lower one may exist.", "stages": [{"saddle_between": "the reactants' complex and the product, by descents on the potential, whose saddle is like this one", "imaginary_mode_cm-1": "471i", "enthalpy_over_the_free_reactants_at_298_K_kJ_mol": {"ωB97M-V": 50.5, "PW6B95-D3(BJ)": 50.4, "PBE0-D3(BJ)": 38.9, "r²SCAN-D4": 26.4, "range": "24.1 kJ/mol, 58% of their mean size", "signs": "agree"}, "of_which_zero_point_kJ_mol": 1.8, "entropy_at_298_K_J_mol_K": -142.3, "parting": ["Br–H 1.84 Å, order 0.39"], "forming": ["Ir–Br 2.77 Å, order 0.43", "Ir–H 1.62 Å, order 0.59"], "charge_on_the_first_reactants_atoms_e": 0.23, "structure_Å": "Ir 0.00 0.00 0.00; C 3.40 -2.58 -1.02; H 2.80 -3.48 -1.27; H 4.30 -2.89 -0.47; H 3.69 -2.10 -1.96; C 2.53 -1.64 -0.22; O 1.53 -1.18 -0.86; C 2.86 -1.35 1.11; H 3.74 -1.85 1.52; C 2.20 -0.45 1.95; C 2.73 -0.19 3.34; H 3.67 -0.71 3.53; H 1.97 -0.53 4.06; H 2.86 0.89 3.48; O 1.15 0.23 1.66; C -1.04 -0.23 -1.54; O -1.66 -0.39 -2.48; C -0.62 1.73 0.24; O -0.98 2.80 0.40; Br -0.80 -2.41 1.10; H -1.19 -0.62 0.91"}]}], "rates": {"°C": [100, 200, 300, 400], "log10_rate_constant_cm3_per_molecule_and_s": {"ωB97M-V": [-20.9, -19.3, -18.2, -17.5], "PW6B95-D3(BJ)": [-20.9, -19.3, -18.2, -17.5], "PBE0-D3(BJ)": [-19.3, -18.0, -17.2, -16.6], "r²SCAN-D4": [-17.5, -16.6, -16.0, -15.6], "range": [3.4, 2.7, 2.2, 1.9]}, "ωB97M-V_log10_chance_per_collision": [-11.3, -9.8, -8.8, -8.0], "ωB97M-V_limited_at_300_°C_by": "a saddle", "ωB97M-V_tunnelling_factor_at_the_highest_saddle": [1.2, 1.1, 1.1, 1.0]}, "doubts": ["A single product has to lose its energy in collisions, so at a reactor's low pressure the rate can be far lower, or the product may fall apart in another way.", "Some of these results are doubtful; see the notes after them."], "notes_on_the_results": {"doubts": ["The product's values are for its lowest isomer, whose new ligands are 174° apart. The path may end in a higher isomer that has them side by side, and no way between the two was sought."]}, "run_times": ["search over shapes, conformers and spins, with the learned potential OrbMol-v2, 3 runs (2 to 21 atoms): 14 to 126 s each on 4 vCPUs (AMD EPYC, Intel Xeon).", "ωB97X-D3(BJ) relaxations and vibrations, and single points in four functionals, in PySCF, 2 runs (19 to 21 atoms): 1,615 to 4,510 s each on 16 vCPUs (AMD EPYC, Intel Xeon).", "ωB97X-D3(BJ) relaxations and vibrations, and single points in four functionals, in PySCF (2 atoms): 10 s on 4 vCPUs (AMD EPYC).", "search for a reaction's path, with the learned potential OrbMol-v2, 2 runs (21 atoms): 518 to 789 s each on 16 vCPUs (AMD EPYC, Intel Xeon).", "ωB97X-D3(BJ) saddle search and vibrations, and single points in four functionals, in PySCF (21 atoms): 2,930 s on 16 vCPUs (AMD EPYC)."]}